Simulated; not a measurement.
{"material": "amorphous Si₇₀Sc₂₄Ti₆ oxynitride with 37% N", "family": "silicate, aluminate and oxynitride glasses", "design": {"Al": 0, "Mg": 0, "Sr": 0, "La": 0, "Y": 0, "Sc": 24, "Ta": 0, "Ti": 6, "nitrogen": 37}, "nominal_atomic_percent": {"Si": 27.06, "Sc": 9.28, "Ti": 2.32, "O": 38.64, "N": 22.7}, "method": "One small cell of this glass, which a learned potential quenched from the melt. r²SCAN in the DFT code relaxed the atoms without spin, in a cell whose volume the potential had set, and HSE06 was run on the result. A gap lies between a cell's highest filled and lowest empty levels at Γ, so tail and defect states count. The formation energy is from the elements' crystals and O₂ and N₂ molecules, with no correction. The quench is many orders of magnitude faster than any real melt's, and the glass has no hydrogen or pores, so a deposited film may be denser or lighter. This composition may crystallise, unmix or lose nitrogen when it is really melted.", "check_against_measurements": "None of these values has been checked against measurements.", "atoms_in_the_cell": {"N": 18, "O": 31, "Sc": 8, "Si": 22, "Ti": 1}, "shows_crystalline_order": false, "formation_energy_ev_per_atom": -2.331, "r2scan_gap_ev": 2.444, "hse06_gap_ev": 3.581, "relaxation": {"converged": true, "steps": 10, "energy_change_ev": -0.152, "largest_force_left_ev_per_angstrom": 0.045}, "structure_from_the_learned_potential": {"cubic_cell_side_angstrom": 10.04, "positions_angstrom": {"N": [[5.202, 8.55, 7.295], [7.502, 2.241, 6.438], [0.702, 6.953, 3.459], [8.098, 7.647, 1.56], [3.306, 3.02, 9.284], [8.697, 4.059, 8.343], [4.492, 9.661, 4.485], [9.125, 2.076, 2.128], [5.564, 6.911, 5.39], [5.879, 3.487, 8.72], [7.03, 5.64, 10.028], [0.469, 9.571, 2.369], [4.353, 5.138, 0.798], [6.27, 5.934, 2.726], [2.866, 7.136, 5.486], [3.963, 7.765, 2.297], [9.228, 0.294, 7.21], [7.435, 6.515, 7.444]], "O": [[8.243, 6.492, 4.507], [4.892, 6.056, 8.297], [9.563, 6.396, 9.166], [4.988, 0.97, 8.409], [6.001, 8.843, 9.889], [9.245, 0.781, 4.675], [0.257, 6.584, 6.132], [2.839, 0.743, 1.693], [1.749, 7.389, 8.05], [1.281, 2.766, 7.126], [5.045, 2.288, 5.742], [3.892, 5.416, 3.615], [10.02, 4.497, 4.447], [6.806, 9.942, 1.894], [6.535, 4.493, 5.114], [8.839, 5.112, 1.882], [7.847, 1.686, 9.122], [0.463, 1.167, 9.414], [3.834, 2.163, 3.555], [8.636, 9.424, 9.837], [1.696, 5.123, 9.731], [5.272, 1.81, 0.873], [6.99, 9.589, 5.551], [3.737, 4.655, 6.13], [2.887, 1.299, 5.917], [1.245, 1.845, 3.563], [1.207, 7.706, 0.518], [1.344, 9.054, 5.799], [6.698, 2.226, 3.782], [2.191, 3.442, 1.716], [3.557, 9.328, 9.693]], "Sc": [[0.895, 0.956, 6.07], [0.035, 3.82, 2.642], [7.072, 1.899, 1.932], [0.516, 3.249, 8.777], [2.468, 8.223, 3.806], [4.646, 9.562, 1.667], [3.343, 3.014, 7.043], [1.645, 9.786, 0.403]], "Si": [[7.548, 6.035, 1.56], [4.886, 9.398, 8.735], [5.534, 5.087, 9.47], [6.733, 5.956, 4.406], [9.879, 0.944, 3.094], [4.578, 6.167, 2.298], [7.458, 2.94, 8.077], [7.407, 8.934, 0.752], [8.118, 0.65, 5.995], [2.571, 2.058, 2.591], [4.123, 1.217, 4.877], [1.544, 7.544, 6.414], [8.18, 5.682, 8.649], [6.498, 2.894, 5.212], [3.921, 5.926, 5.183], [9.047, 0.589, 8.835], [2.967, 4.225, 0.385], [1.08, 6.648, 9.318], [5.499, 8.835, 5.588], [9.841, 6.093, 4.644], [4.86, 2.27, 9.424], [5.881, 6.918, 7.279]], "Ti": [[9.991, 7.819, 2.031]]}}, "structure_relaxed_by_dft": {"cubic_cell_side_angstrom": 10.04, "positions_angstrom": {"N": [[5.219, 8.537, 7.3], [7.469, 2.232, 6.441], [0.693, 7.039, 3.511], [8.089, 7.662, 1.554], [3.281, 3.017, 9.239], [8.714, 4.04, 8.36], [4.481, 9.672, 4.53], [9.06, 2.144, 2.136], [5.568, 6.906, 5.408], [5.9, 3.477, 8.728], [7.066, 5.603, 0.006], [0.403, 9.611, 2.299], [4.369, 5.108, 0.808], [6.306, 5.901, 2.742], [2.861, 7.141, 5.469], [4.021, 7.748, 2.292], [9.222, 0.315, 7.172], [7.459, 6.509, 7.454]], "O": [[8.251, 6.494, 4.509], [4.921, 6.063, 8.338], [9.579, 6.392, 9.173], [4.982, 0.964, 8.394], [5.977, 8.862, 9.907], [9.226, 0.797, 4.645], [0.278, 6.577, 6.162], [2.824, 0.705, 1.692], [1.784, 7.356, 8.072], [1.243, 2.775, 7.12], [5.001, 2.327, 5.747], [3.909, 5.413, 3.627], [0.005, 4.526, 4.457], [6.834, 9.982, 1.862], [6.536, 4.502, 5.147], [8.942, 5.211, 1.892], [7.859, 1.665, 9.107], [0.466, 1.092, 9.395], [3.808, 2.147, 3.551], [8.613, 9.38, 9.762], [1.686, 5.092, 9.756], [5.244, 1.826, 0.858], [6.99, 9.582, 5.529], [3.734, 4.703, 6.176], [2.848, 1.327, 5.896], [1.223, 1.847, 3.521], [1.213, 7.686, 0.548], [1.357, 9.057, 5.855], [6.662, 2.226, 3.799], [2.212, 3.425, 1.702], [3.546, 9.308, 9.673]], "Sc": [[0.87, 0.942, 6.036], [0.05, 3.857, 2.658], [7.037, 1.939, 1.934], [0.514, 3.198, 8.79], [2.506, 8.249, 3.831], [4.665, 9.524, 1.608], [3.278, 3.037, 6.999], [1.629, 9.743, 0.403]], "Si": [[7.583, 6.042, 1.566], [4.88, 9.394, 8.725], [5.56, 5.075, 9.491], [6.749, 5.951, 4.431], [9.837, 0.982, 3.047], [4.614, 6.141, 2.307], [7.467, 2.925, 8.085], [7.419, 8.951, 0.735], [8.102, 0.662, 5.96], [2.565, 2.032, 2.572], [4.11, 1.228, 4.886], [1.556, 7.542, 6.437], [8.211, 5.668, 8.643], [6.47, 2.898, 5.227], [3.934, 5.933, 5.187], [9.034, 0.562, 8.799], [2.987, 4.205, 0.365], [1.089, 6.635, 9.343], [5.505, 8.829, 5.594], [9.846, 6.118, 4.671], [4.848, 2.269, 9.401], [5.902, 6.902, 7.298]], "Ti": [[9.96, 7.813, 2.063]]}}, "run_times": ["a learned potential's quench at 7 K/ps in LAMMPS, 4 melts to a run, 4 runs (401 atoms): 4,217 to 4,307 s each on 4 vCPUs (AMD EPYC).", "a learned potential's quench of 6 small cells in LAMMPS (80 atoms): 240 s on 4 vCPUs (AMD EPYC).", "r²SCAN relaxation, 6 runs (80 to 83 atoms): 33 to 73 s each on 16 vCPUs (AMD EPYC, Intel Xeon).", "r²SCAN single point, 6 runs (80 to 83 atoms): 6 to 10 s each on 16 vCPUs (AMD EPYC, Intel Xeon).", "HSE06 single point, 6 runs (80 to 83 atoms): 14 to 51 s each on 16 vCPUs (AMD EPYC, Intel Xeon)."]}